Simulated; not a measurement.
{"material": "amorphous Al₃₉Ta₃₅Si₂₆ oxide", "family": "silicate, aluminate and oxynitride glasses", "design": {"Al": 39, "Mg": 0, "Sr": 0, "La": 0, "Y": 0, "Sc": 0, "Ta": 35, "Ti": 0, "nitrogen": 0}, "nominal_atomic_percent": {"Al": 13.09, "Ta": 11.74, "Si": 8.72, "O": 66.44}, "method": "One small cell of this glass, which a learned potential quenched from the melt. r²SCAN in the DFT code relaxed the atoms without spin, in a cell whose volume the potential had set, and HSE06 was run on the result. A gap lies between a cell's highest filled and lowest empty levels at Γ, so tail and defect states count. The formation energy is from the elements' crystals and O₂ and N₂ molecules, with no correction. The quench is many orders of magnitude faster than any real melt's, and the glass has no hydrogen or pores, so a deposited film may be denser or lighter. This composition may crystallise or unmix when it is really melted.", "check_against_measurements": "None of these values has been checked against measurements.", "atoms_in_the_cell": {"Al": 10, "O": 54, "Si": 7, "Ta": 10}, "shows_crystalline_order": false, "formation_energy_ev_per_atom": -2.978, "r2scan_gap_ev": 4.05, "hse06_gap_ev": 5.218, "relaxation": {"converged": true, "steps": 14, "energy_change_ev": -0.291, "largest_force_left_ev_per_angstrom": 0.054}, "structure_from_the_learned_potential": {"cubic_cell_side_angstrom": 10.594, "positions_angstrom": {"Al": [[9.643, 9.703, 8.677], [4.566, 9.65, 3.389], [8.476, 4.105, 9.099], [4.474, 0.413, 6.534], [3.162, 7.138, 5.833], [1.564, 7.8, 8.285], [3.097, 1.353, 10.025], [5.24, 10.198, 9.031], [6.175, 7.315, 4.762], [4.918, 7.134, 7.989]], "O": [[5.346, 4.109, 4.438], [1.905, 8.375, 5.513], [4.168, 9.904, 5.133], [10.503, 2.132, 6.902], [6.644, 7.701, 7.891], [0.494, 5.996, 3.104], [10.031, 4.665, 4.907], [1.995, 8.037, 9.934], [5.348, 0.271, 2.387], [2.664, 5.879, 4.765], [8.854, 4.35, 2.459], [6.278, 0.214, 10.286], [8.947, 8.646, 9.89], [9.52, 2.061, 4.101], [7.468, 2.826, 5.419], [8.939, 7.093, 1.833], [0.254, 10.089, 5.014], [3.201, 3.273, 8.145], [0.812, 3.343, 2.687], [4.904, 5.62, 8.971], [4.597, 8.522, 9.262], [7.758, 1.793, 1.665], [9.845, 3.281, 9.766], [3.872, 7.841, 1.123], [3.089, 7.212, 7.588], [6.857, 3.5, 9.457], [6.078, 10.162, 7.393], [4.776, 5.644, 2.339], [6.366, 7.23, 0.854], [4.013, 0.636, 8.285], [10.442, 1.604, 0.996], [1.417, 1.711, 9.241], [5.645, 3.816, 7.03], [0.391, 6.978, 7.219], [2.6, 2.066, 1.002], [5.078, 1.739, 5.627], [2.835, 9.447, 3.086], [3.101, 3.736, 3.1], [0.614, 9.324, 7.925], [1.691, 3.554, 5.749], [9.63, 7.476, 4.777], [5.41, 3.122, 1.98], [9.581, 0.694, 9.249], [5.358, 8.012, 3.247], [4.659, 2.334, 10.196], [8.484, 5.705, 9.833], [3.408, 10.278, 0.008], [4.923, 6.987, 5.977], [2.529, 0.844, 6.232], [6.976, 8.713, 5.368], [2.099, 1.313, 3.58], [7.351, 6.184, 4.107], [8.732, 4.149, 7.363], [8.759, 9.242, 7.154]], "Si": [[10.46, 1.821, 9.949], [2.183, 2.44, 2.447], [7.117, 8.923, 6.94], [5.879, 3.101, 5.602], [4.721, 4.162, 2.968], [3.373, 8.675, 10.418], [5.094, 7.131, 1.854]], "Ta": [[5.089, 3.792, 8.819], [9.118, 6.073, 3.453], [2.11, 10.255, 4.6], [1.377, 4.713, 4.166], [5.959, 1.462, 1.094], [9.408, 2.556, 2.338], [9.271, 3.182, 5.885], [10.522, 8.446, 6.071], [1.839, 2.32, 7.191], [8.135, 7.228, 0.154]]}}, "structure_relaxed_by_dft": {"cubic_cell_side_angstrom": 10.594, "positions_angstrom": {"Al": [[9.642, 9.648, 8.699], [4.561, 9.732, 3.364], [8.516, 4.086, 9.079], [4.549, 0.439, 6.536], [3.116, 7.102, 5.855], [1.561, 7.792, 8.279], [3.086, 1.35, 10.049], [5.228, 10.192, 9.035], [6.152, 7.358, 4.732], [4.908, 7.123, 8.002]], "O": [[5.473, 4.045, 4.374], [1.923, 8.395, 5.49], [4.155, 9.996, 5.104], [10.376, 1.892, 7.037], [6.639, 7.63, 7.857], [0.572, 6.052, 3.15], [9.957, 4.743, 4.824], [1.991, 8.01, 9.934], [5.331, 0.36, 2.365], [2.616, 5.713, 4.963], [8.898, 4.402, 2.403], [6.235, 0.25, 10.292], [8.918, 8.549, 9.87], [9.535, 2.107, 4.034], [7.61, 2.897, 5.533], [9.046, 7.111, 1.83], [0.261, 10.082, 5.015], [3.152, 3.255, 7.966], [0.812, 3.377, 2.646], [4.865, 5.596, 8.986], [4.608, 8.507, 9.272], [7.732, 1.873, 1.611], [9.793, 3.197, 9.836], [3.874, 7.859, 1.124], [3.103, 7.231, 7.604], [6.861, 3.512, 9.318], [6.077, 10.111, 7.407], [4.744, 5.699, 2.435], [6.382, 7.201, 0.883], [4.022, 0.622, 8.257], [10.492, 1.55, 1.054], [1.402, 1.689, 9.259], [5.639, 3.929, 6.953], [0.453, 6.968, 7.142], [2.639, 2.037, 1.05], [5.243, 1.734, 5.66], [2.83, 9.498, 3.076], [3.097, 3.749, 3.155], [0.598, 9.291, 7.932], [1.192, 3.469, 5.804], [9.612, 7.475, 4.775], [5.335, 3.184, 1.888], [9.559, 0.588, 9.391], [5.358, 8.095, 3.226], [4.629, 2.369, 10.108], [8.51, 5.652, 9.896], [3.402, 10.269, 10.573], [4.883, 7.026, 5.91], [2.518, 0.899, 6.245], [6.984, 8.716, 5.37], [2.09, 1.361, 3.632], [7.34, 6.258, 4.026], [8.98, 4.195, 7.383], [8.752, 9.194, 7.179]], "Si": [[10.447, 1.745, 10.012], [2.178, 2.466, 2.468], [7.116, 8.885, 6.948], [6.006, 3.113, 5.599], [4.717, 4.167, 2.967], [3.365, 8.666, 10.405], [5.095, 7.16, 1.865]], "Ta": [[5.086, 3.789, 8.735], [9.114, 6.07, 3.466], [2.108, 10.284, 4.593], [1.311, 4.718, 4.149], [5.961, 1.524, 1.058], [9.411, 2.59, 2.295], [9.461, 3.16, 5.941], [10.516, 8.445, 6.062], [1.735, 2.272, 7.223], [8.163, 7.171, 0.204]]}}, "run_times": ["a learned potential's quench at 7 K/ps in LAMMPS, 4 melts to a run, 4 runs (402 to 403 atoms): 3,153 to 3,649 s each on 4 vCPUs (AMD EPYC).", "a learned potential's quench of 6 small cells in LAMMPS (80 atoms): 243 s on 4 vCPUs (AMD EPYC).", "r²SCAN relaxation, 6 runs (80 to 81 atoms): 42 to 116 s each on 16 vCPUs (AMD EPYC, Intel Xeon).", "r²SCAN single point, 6 runs (80 to 81 atoms): 8 to 12 s each on 16 vCPUs (AMD EPYC).", "HSE06 single point, 6 runs (80 to 81 atoms): 21 to 35 s each on 16 vCPUs (AMD EPYC, Intel Xeon)."]}